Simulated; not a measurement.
{"material": "C2/m SrBi₂O₄(100) on Pmc2₁ ScAlN₂(110) [wurtzite (10-10)]", "family": "junctions of semiconductors and insulators", "design": {"substrate": "ScAlN2", "film": "SrBi2O4", "fit": 1}, "method": "One abrupt interface between two stoichiometric slabs in vacuum, at 0 K, with the film strained to the substrate. Indices are on the axes of each space group's standard setting. Each crystal was relaxed beforehand in r²SCAN+rVV10 in VASP. The learned potential PET-MAD ranked its faces and endings, and with D3 chose the arrangement, and but for magnetic metals and some other magnets set the film's thinning and inner displacements and each slab's far face, which DFT holds as they are. r²SCAN+rVV10 in our DFT code (PAW, 480 eV, dipole correction) relaxed up to 6 Å on each side of the interface, and the same atoms of each slab alone, for up to three pairs of endings. The values are those of the pair with the highest work of separation less the cost of its two cuts, which is the potential's less what the bare slabs gain in DFT. Band edges are those of the unstrained bulk crystals in HSE06, plus any spin–orbit shift from r²SCAN in VASP, lined up by the atoms' potentials in each slab's middle, and followed to the interface along any field there.", "check_against_measurements": {"summary": "The valence offsets were compared with published measurements on 103 pairs, whatever face was measured, and the conduction offsets on 40, many of them derived from measured gaps. They were 0.91 and 0.93 eV off (root mean square). Half of the valence offsets were within 0.38 eV, but 19 missed by over 1 eV, and the worst by 3.9 eV. Sorted afterwards, those with a face that is said to be made neutral by a partly filled plane, or with a warning of a field, did no better than predicting no change, and those with a gap of over 6 eV were about 1.2 eV off. The work and the dipole are unchecked. About a fifth of the library was added after this comparison: most of its magnets, ordered alloys and semimetals, every crystal of over 24 atoms, and those with Pr, Nd or a noble gas.", "properties": {"valence offset": {"bar": "missed, with a mean error in a change of 0.92 eV, against a bar of 0.35 and 1.76 for predicting no change", "least_change_taken_as_resolved": "0.95 eV"}, "conduction offset": {"bar": "missed, with a mean error in a change of 0.70 eV, against a bar of 0.35 and 1.42 for predicting no change", "least_change_taken_as_resolved": "0.95 eV"}}}, "known_limit": "Our DFT code often warns that a k-mesh, which is shifted off Γ, lacks the crystal's symmetry. For 107 bulk crystals with that warning, the HSE06 gaps were within 0.1 eV of VASP's. Its effect on the slabs is untested.", "warnings": ["ScAlN₂ is a small ordered cell, which stands for a crystal whose mixed atoms are usually disordered. Its gap and band edges may differ from a random one's by a few tenths of an eV.", "Nothing tests how far the two crystals would react in time, or whether this interface could be grown. Other faces, endings or oxygen contents can give very different values."], "substrate": {"formula": "ScAlN2", "space_group": "Pmc2_1", "lattice_lengths_A": [3.322, 5.916, 4.934], "face": "(110)", "cells_in_the_ending": 1, "outer_planes_before_relaxing": "ScAlN₂, ScAlN₂ at 1.0 Å, ScAlN₂ at 3.0 Å", "on_the_relaxed_bare_face": "each element's outermost atom lies at a depth of 0.0 Å for Sc, 0.1 Å for N and 0.5 Å for Al", "hse06_gap_eV": 4.21, "r2scan_rvv10_gap_without_spin_orbit_coupling_eV": 3.37, "spin_orbit_coupling_included": false, "bare_ionisation_energy_eV": 5.17, "bare_electron_affinity_eV": 0.96}, "film": {"formula": "SrBi2O4", "space_group": "C2/m", "lattice_lengths_A": [19.207, 4.337, 6.036], "face": "(100)", "cells_in_the_ending": 1, "outer_planes_before_relaxing": "BiO₂, Bi at 0.4 Å, O at 1.9 Å, O at 2.5 Å", "on_the_relaxed_bare_face": "each element's outermost atom lies at a depth of 0.0 Å for Bi, 0.3 Å for O and 3.1 Å for Sr", "note": "The lattice lengths are the unstrained crystal's, and the bare levels the strained film's.", "hse06_gap_eV": 3.53, "r2scan_rvv10_gap_without_spin_orbit_coupling_eV": 2.99, "spin_orbit_coupling_included": true, "bare_ionisation_energy_eV": 5.4, "bare_electron_affinity_eV": 1.86}, "fit": "4 cells of SrBi₂O₄(100) on 3 of ScAlN₂(110), with [010] along [1-11], in 100.4 Å² and 280 atoms; the film is strained by −0.3% and −3.9% in the plane and +1.8% along its normal", "values": {"valence_offset_eV": -0.98, "conduction_offset_eV": -1.65, "work_of_separation_J_per_m2": 1.03, "shortest_distance_across_A": 1.87, "interface_dipole_eV": -0.75, "alignment": "staggered (type II), with the lower conduction edge in SrBi₂O₄ and the higher valence edge in ScAlN₂"}, "standard_errors": {}, "definitions": {"valence_offset_eV": "The film's valence edge less the substrate's.", "conduction_offset_eV": "The film's conduction edge less the substrate's.", "work_of_separation_J_per_m2": "The energy to part the interface into two relaxed slabs, with the film still strained.", "shortest_distance_across_A": "The shortest distance between an atom of the substrate and one of the film.", "interface_dipole_eV": "How far joining raises the film's levels against the substrate's, from where a common vacuum level puts them."}, "search": ["the learned potential PET-MAD, with D3's dispersion, relaxed 32 placings, and has a work of separation of 1.15 J/m² for this one", "ScAlN₂ ends, before relaxing and in one cell of its face, in ScAlN₂, ScAlN₂ at 1.0 Å, ScAlN₂ at 3.0 Å", "SrBi₂O₄ ends, before relaxing and in one cell of its face, in BiO₂, Bi at 0.4 Å, O at 1.9 Å, O at 2.5 Å", "ScAlN₂'s indices are on its ordered cell's axes, and its (110) is the (10-10) face of its parent wurtzite"], "other_endings": [], "bonding": "shortest distance across 1.87 Å (O–Al, the film's atom first); contacts within 1.17 times their covalent radii and 0.7 Å of both atoms' shortest: O–Al 2.0 per nm² at 1.87–1.92 Å, O–Sc 2.0 per nm² at 2.11–2.13 Å, Bi–Sc 3.0 per nm² at 3.04–3.49 Å", "structure": {"cell_A": [[4.934, 6.784, 0.0], [-9.868, 6.784, 0.0], [0.0, 0.0, 50.4]], "symbols": "N Sc Al N N Al Sc N N Sc Al N N Al Sc N N Sc Al N N Al Sc N N Sc Al N N Al Sc N N Sc Al N N Al Sc N N Sc Al N N Al Sc N N Sc Al N N Al Sc N N Sc Al N N Al Sc N N Sc Al N N Al Sc N N Sc Al N N Al Sc N N Sc Al N N Al Sc N N Sc Al N N Al Sc N N Sc Al N N Al Sc N N Sc Al N N Al Sc N N Sc Al N N Al Sc N N Sc Al N N Al Sc N N Sc Al N N Al Sc N N Sc Al N N Al Sc N N Sc Al N N Al Sc N N Sc Al N N Al Sc N N Sc Al N N Al Sc N Bi O O Bi O O Sr Sr O O Bi O O Bi Bi O O Bi O O Sr Sr O O Bi O O Bi Bi O O Bi O O Sr Sr O O Bi O O Bi Bi O O Bi O O Sr Sr O O Bi O O Bi Bi O O Bi O O Sr Sr O O Bi O O Bi Bi O O Bi O O Sr Sr O O Bi O O Bi Bi O O Bi O O Sr Sr O O Bi O O Bi Bi O O Bi O O Sr Sr O O Bi O O Bi", "substrate_atoms": 168, "positions_from_the_learned_potential_A": [[-5.37, 4.73, 6.72], [-2.42, 11.46, 6.57], [-2.27, 8.01, 7.05], [-0.53, 7.91, 6.68], [-7.93, 6.41, 7.5], [-4.9, 13.14, 7.53], [-0.01, 9.66, 7.56], [-2.77, 9.68, 7.66], [-5.26, 6.38, 9.49], [-7.41, 6.29, 9.53], [-2.37, 9.66, 9.58], [-0.5, 9.54, 9.58], [-2.96, 8.08, 10.39], [-4.86, 7.99, 10.46], [-4.94, 4.52, 10.5], [-2.78, 11.26, 10.54], [-0.31, 8.01, 12.36], [-2.47, 7.97, 12.39], [-2.38, 11.28, 12.43], [-5.43, 4.39, 12.49], [-2.96, 9.74, 13.3], [-4.84, 9.63, 13.36], [-4.94, 6.16, 13.4], [-7.71, 6.12, 13.42], [-0.31, 9.64, 15.26], [-2.47, 9.59, 15.28], [-7.31, 6.12, 15.33], [-5.43, 6.02, 15.39], [-2.96, 11.36, 16.19], [-4.84, 11.26, 16.25], [-0.0, 7.78, 16.3], [-2.77, 7.74, 16.32], [-5.24, 4.48, 18.15], [-2.47, 11.22, 18.18], [-2.38, 7.75, 18.22], [-0.5, 7.64, 18.28], [-7.9, 6.2, 19.09], [-4.84, 12.88, 19.15], [-0.0, 9.41, 19.19], [-2.77, 9.37, 19.22], [-5.23, 6.1, 21.04], [-7.4, 6.07, 21.08], [-2.39, 9.4, 21.11], [-0.51, 9.31, 21.17], [-2.95, 7.84, 21.98], [-4.82, 7.72, 21.99], [-4.89, 4.26, 22.09], [-2.83, 11.0, 22.07], [-0.34, 7.82, 23.93], [-2.49, 7.78, 24.01], [-2.4, 11.05, 23.95], [-5.45, 4.16, 24.08], [-3.05, 9.56, 24.93], [-4.78, 9.43, 24.48], [-4.85, 5.88, 24.96], [-7.73, 5.89, 24.81], [-5.37, 11.51, 6.72], [2.52, 4.68, 6.57], [-7.2, 8.01, 7.05], [-5.46, 7.91, 6.68], [1.93, 6.41, 7.5], [0.04, 6.36, 7.53], [-4.94, 9.66, 7.56], [-7.7, 9.68, 7.66], [4.61, 6.38, 9.49], [2.46, 6.29, 9.53], [-7.3, 9.66, 9.58], [-5.43, 9.54, 9.58], [-7.9, 8.08, 10.39], [0.08, 1.21, 10.46], [-4.94, 11.3, 10.5], [2.16, 4.48, 10.54], [-5.24, 8.01, 12.36], [-7.4, 7.97, 12.39], [2.56, 4.5, 12.43], [-5.43, 11.18, 12.49], [1.97, 2.95, 13.3], [0.09, 2.85, 13.36], [-4.94, 12.94, 13.4], [2.16, 6.12, 13.42], [-5.24, 9.64, 15.26], [-7.4, 9.59, 15.28], [2.56, 6.12, 15.33], [-5.43, 12.8, 15.39], [1.97, 4.58, 16.19], [0.09, 4.47, 16.25], [-4.94, 7.78, 16.3], [-7.71, 7.74, 16.32], [-5.24, 11.26, 18.15], [2.46, 4.44, 18.18], [-7.31, 7.75, 18.22], [-5.43, 7.64, 18.28], [1.97, 6.2, 19.09], [0.09, 6.1, 19.15], [-4.94, 9.41, 19.19], [-7.71, 9.37, 19.22], [-5.27, 12.91, 21.02], [2.42, 6.08, 21.09], [-7.32, 9.38, 21.12], [-5.43, 9.29, 21.18], [-7.9, 7.83, 21.98], [0.1, 0.94, 22.03], [-5.0, 11.12, 22.05], [2.16, 4.21, 22.08], [-5.2, 7.73, 23.9], [-7.37, 7.75, 23.99], [2.46, 4.26, 24.04], [-5.5, 11.02, 24.08], [-7.88, 9.48, 24.94], [0.15, 2.5, 24.85], [-4.83, 12.76, 25.01], [1.92, 5.89, 24.8], [-0.44, 4.73, 6.72], [-2.42, 4.68, 6.57], [2.67, 8.01, 7.05], [-0.53, 1.12, 6.68], [-3.0, 6.41, 7.5], [-4.9, 6.36, 7.53], [-0.01, 2.88, 7.56], [-2.77, 2.9, 7.66], [-0.33, 6.38, 9.49], [-2.48, 6.29, 9.53], [-2.37, 2.87, 9.58], [-0.5, 2.75, 9.58], [1.97, 8.08, 10.39], [0.08, 7.99, 10.46], [-0.01, 4.52, 10.5], [-2.78, 4.48, 10.54], [-0.31, 1.23, 12.36], [2.46, 7.97, 12.39], [-2.38, 4.5, 12.43], [-0.5, 4.39, 12.49], [-2.96, 2.95, 13.3], [0.09, 9.63, 13.36], [-0.0, 6.16, 13.4], [-2.77, 6.12, 13.42], [-0.31, 2.85, 15.26], [-2.47, 2.81, 15.28], [-2.38, 6.12, 15.33], [-0.5, 6.02, 15.39], [-2.96, 4.58, 16.19], [-4.84, 4.47, 16.25], [-0.0, 1.0, 16.3], [2.16, 7.74, 16.32], [-0.31, 4.48, 18.15], [-2.47, 4.44, 18.18], [2.56, 7.75, 18.22], [-0.5, 0.86, 18.28], [-2.96, 6.2, 19.09], [-4.84, 6.1, 19.15], [-0.0, 2.63, 19.19], [-2.77, 2.59, 19.22], [-0.3, 6.11, 21.06], [-2.45, 6.07, 21.09], [-2.37, 2.6, 21.11], [-0.49, 2.5, 21.17], [1.94, 7.86, 21.96], [0.07, 7.77, 22.03], [0.0, 4.25, 22.09], [-2.75, 4.21, 22.09], [-0.32, 0.92, 23.91], [2.41, 7.73, 23.96], [-2.38, 4.19, 24.04], [-0.49, 4.09, 24.11], [-2.95, 2.68, 24.94], [0.15, 9.41, 24.93], [-0.12, 5.96, 24.86], [-2.75, 5.88, 24.83], [-3.35, 11.96, 43.83], [-7.6, 7.26, 43.48], [-5.08, 13.2, 43.54], [0.49, 1.75, 43.34], [-2.75, 11.53, 41.93], [3.04, 5.04, 41.33], [-7.31, 7.06, 40.75], [-1.28, 10.56, 40.13], [-4.23, 12.59, 39.54], [-5.82, 6.07, 38.96], [-4.14, 12.5, 37.53], [-8.43, 7.82, 37.28], [-0.99, 10.36, 37.37], [-2.78, 9.06, 37.03], [-7.59, 7.24, 34.11], [-4.45, 12.72, 33.77], [0.53, 1.69, 33.85], [-1.3, 10.58, 33.61], [-4.55, 10.23, 32.18], [-1.18, 10.47, 31.6], [-4.11, 12.51, 31.01], [-5.56, 5.79, 30.4], [-8.76, 7.7, 29.62], [-2.56, 11.59, 29.1], [-6.01, 11.04, 27.89], [-5.15, 13.09, 27.07], [-5.08, 5.52, 27.04], [-2.12, 10.97, 27.11], [1.58, 8.56, 43.83], [-2.67, 3.87, 43.48], [-0.14, 9.8, 43.54], [-4.44, 5.14, 43.34], [2.18, 8.14, 41.93], [-1.89, 8.43, 41.33], [-2.37, 3.67, 40.75], [3.65, 7.17, 40.13], [0.7, 9.2, 39.54], [-0.89, 2.67, 38.96], [0.8, 9.11, 37.53], [-3.5, 4.43, 37.28], [3.95, 6.96, 37.37], [2.15, 5.67, 37.03], [-2.65, 3.84, 34.11], [0.48, 9.33, 33.77], [-4.4, 5.08, 33.85], [3.64, 7.19, 33.61], [0.39, 6.84, 32.18], [3.72, 7.09, 31.59], [0.85, 9.12, 31.05], [-0.58, 2.43, 30.44], [-3.83, 4.31, 29.68], [2.47, 8.36, 29.04], [-1.0, 7.59, 27.82], [-0.29, 9.52, 26.73], [-0.17, 2.2, 26.7], [2.82, 7.67, 27.12], [-5.82, 8.56, 43.83], [-5.14, 10.66, 43.48], [-7.55, 9.8, 43.54], [2.96, 5.14, 43.34], [-5.22, 8.14, 41.93], [0.58, 1.65, 41.33], [-4.84, 10.46, 40.75], [-3.75, 7.17, 40.13], [-6.7, 9.2, 39.54], [-3.36, 9.46, 38.96], [-6.61, 9.11, 37.53], [-5.97, 11.22, 37.28], [-3.45, 6.96, 37.37], [-5.25, 5.67, 37.03], [-5.12, 10.63, 34.11], [-6.92, 9.33, 33.77], [3.0, 5.08, 33.85], [-3.76, 7.19, 33.61], [-7.01, 6.84, 32.18], [-3.66, 7.1, 31.58], [-6.65, 9.13, 31.02], [-2.97, 9.25, 30.46], [-5.89, 11.27, 29.87], [-5.33, 8.09, 29.2], [-8.27, 7.75, 27.67], [1.96, 3.09, 28.23], [-2.64, 8.97, 27.98], [-4.39, 7.75, 27.44], [-0.88, 5.17, 43.83], [-0.2, 7.26, 43.48], [-2.61, 6.41, 43.54], [-1.97, 8.54, 43.34], [-0.28, 4.75, 41.93], [-4.36, 5.04, 41.33], [0.09, 7.06, 40.75], [1.19, 3.78, 40.13], [-1.76, 5.81, 39.54], [1.58, 6.07, 38.96], [-1.67, 5.71, 37.53], [-1.03, 7.82, 37.28], [1.48, 3.57, 37.37], [-0.32, 2.27, 37.03], [-0.19, 7.24, 34.11], [-1.98, 5.94, 33.77], [-1.93, 8.47, 33.85], [1.17, 3.8, 33.61], [-2.08, 3.44, 32.18], [1.28, 3.72, 31.58], [-1.74, 5.73, 30.97], [1.91, 5.86, 30.47], [-0.81, 7.85, 29.8], [-0.52, 4.62, 29.11], [-3.27, 4.34, 27.73], [-2.88, 6.46, 28.25], [2.22, 5.65, 27.98], [0.51, 4.35, 27.35]], "relaxed_positions_A": [[-5.37, 4.73, 6.72], [-2.42, 11.46, 6.57], [-2.27, 8.01, 7.05], [-0.53, 7.91, 6.68], [-7.93, 6.41, 7.5], [-4.9, 13.14, 7.53], [-0.01, 9.66, 7.56], [-2.77, 9.68, 7.66], [-5.26, 6.38, 9.49], [-7.41, 6.29, 9.53], [-2.37, 9.66, 9.58], [-0.5, 9.54, 9.58], [-2.96, 8.08, 10.39], [-4.86, 7.99, 10.46], [-4.94, 4.52, 10.5], [-2.78, 11.26, 10.54], [-0.31, 8.01, 12.36], [-2.47, 7.97, 12.39], [-2.38, 11.28, 12.43], [-5.43, 4.39, 12.49], [-2.96, 9.74, 13.3], [-4.84, 9.63, 13.36], [-4.94, 6.16, 13.4], [-7.71, 6.12, 13.42], [-0.31, 9.64, 15.26], [-2.47, 9.59, 15.28], [-7.31, 6.12, 15.33], [-5.43, 6.02, 15.39], [-2.96, 11.36, 16.19], [-4.84, 11.26, 16.25], [-0.0, 7.78, 16.3], [-2.77, 7.74, 16.32], [-5.24, 4.48, 18.15], [-2.47, 11.22, 18.18], [-2.38, 7.75, 18.22], [-0.5, 7.64, 18.28], [-7.9, 6.2, 19.09], [-4.84, 12.88, 19.15], [-0.0, 9.41, 19.19], [-2.77, 9.37, 19.22], [-5.24, 6.09, 21.05], [-7.4, 6.07, 21.08], [-2.39, 9.39, 21.11], [-0.51, 9.31, 21.17], [-2.95, 7.84, 21.99], [-4.82, 7.72, 21.99], [-4.89, 4.26, 22.09], [-2.84, 10.99, 22.07], [-0.35, 7.81, 23.94], [-2.5, 7.77, 24.01], [-2.41, 11.04, 23.94], [-5.45, 4.14, 24.09], [-3.05, 9.56, 24.96], [-4.79, 9.42, 24.51], [-4.88, 5.88, 24.96], [-7.72, 5.88, 24.83], [-5.37, 11.51, 6.72], [2.52, 4.68, 6.57], [-7.2, 8.01, 7.05], [-5.46, 7.91, 6.68], [1.93, 6.41, 7.5], [0.04, 6.36, 7.53], [-4.94, 9.66, 7.56], [-7.7, 9.68, 7.66], [4.61, 6.38, 9.49], [2.46, 6.29, 9.53], [-7.3, 9.66, 9.58], [-5.43, 9.54, 9.58], [-7.9, 8.08, 10.39], [0.08, 1.21, 10.46], [-4.94, 11.3, 10.5], [2.16, 4.48, 10.54], [-5.24, 8.01, 12.36], [-7.4, 7.97, 12.39], [2.56, 4.5, 12.43], [-5.43, 11.18, 12.49], [1.97, 2.95, 13.3], [0.09, 2.85, 13.36], [-4.94, 12.94, 13.4], [2.16, 6.12, 13.42], [-5.24, 9.64, 15.26], [-7.4, 9.59, 15.28], [2.56, 6.12, 15.33], [-5.43, 12.8, 15.39], [1.97, 4.58, 16.19], [0.09, 4.47, 16.25], [-4.94, 7.78, 16.3], [-7.71, 7.74, 16.32], [-5.24, 11.26, 18.15], [2.46, 4.44, 18.18], [-7.31, 7.75, 18.22], [-5.43, 7.64, 18.28], [1.97, 6.2, 19.09], [0.09, 6.1, 19.15], [-4.94, 9.41, 19.19], [-7.71, 9.37, 19.22], [-5.27, 12.91, 21.03], [2.41, 6.08, 21.08], [-7.32, 9.38, 21.11], [-5.43, 9.29, 21.18], [-7.89, 7.83, 21.98], [0.1, 0.94, 22.03], [-5.0, 11.11, 22.05], [2.15, 4.2, 22.09], [-5.21, 7.73, 23.9], [-7.38, 7.75, 23.99], [2.48, 4.25, 24.04], [-5.49, 11.02, 24.08], [-7.87, 9.48, 24.96], [0.16, 2.5, 24.86], [-4.83, 12.75, 25.02], [1.94, 5.89, 24.81], [-0.44, 4.73, 6.72], [-2.42, 4.68, 6.57], [2.67, 8.01, 7.05], [-0.53, 1.12, 6.68], [-3.0, 6.41, 7.5], [-4.9, 6.36, 7.53], [-0.01, 2.88, 7.56], [-2.77, 2.9, 7.66], [-0.33, 6.38, 9.49], [-2.48, 6.29, 9.53], [-2.37, 2.87, 9.58], [-0.5, 2.75, 9.58], [1.97, 8.08, 10.39], [0.08, 7.99, 10.46], [-0.01, 4.52, 10.5], [-2.78, 4.48, 10.54], [-0.31, 1.23, 12.36], [2.46, 7.97, 12.39], [-2.38, 4.5, 12.43], [-0.5, 4.39, 12.49], [-2.96, 2.95, 13.3], [0.09, 9.63, 13.36], [-0.0, 6.16, 13.4], [-2.77, 6.12, 13.42], [-0.31, 2.85, 15.26], [-2.47, 2.81, 15.28], [-2.38, 6.12, 15.33], [-0.5, 6.02, 15.39], [-2.96, 4.58, 16.19], [-4.84, 4.47, 16.25], [-0.0, 1.0, 16.3], [2.16, 7.74, 16.32], [-0.31, 4.48, 18.15], [-2.47, 4.44, 18.18], [2.56, 7.75, 18.22], [-0.5, 0.86, 18.28], [-2.96, 6.2, 19.09], [-4.84, 6.1, 19.15], [-0.0, 2.63, 19.19], [-2.77, 2.59, 19.22], [-0.3, 6.11, 21.07], [-2.46, 6.07, 21.09], [-2.37, 2.59, 21.11], [-0.49, 2.49, 21.18], [1.94, 7.86, 21.97], [0.07, 7.76, 22.04], [-0.0, 4.25, 22.1], [-2.76, 4.2, 22.1], [-0.31, 0.92, 23.92], [2.43, 7.73, 23.96], [-2.38, 4.19, 24.04], [-0.49, 4.1, 24.12], [-2.95, 2.68, 24.94], [0.16, 9.4, 24.92], [-0.08, 5.96, 24.87], [-2.79, 5.87, 24.83], [-3.34, 11.95, 43.84], [-7.6, 7.25, 43.48], [-5.07, 13.19, 43.54], [0.5, 1.74, 43.34], [-2.74, 11.52, 41.93], [3.05, 5.03, 41.33], [-7.3, 7.05, 40.75], [-1.27, 10.55, 40.13], [-4.22, 12.58, 39.54], [-5.82, 6.06, 38.96], [-4.13, 12.49, 37.53], [-8.43, 7.81, 37.28], [-0.98, 10.34, 37.37], [-2.78, 9.05, 37.03], [-7.58, 7.23, 34.11], [-4.44, 12.71, 33.77], [0.54, 1.67, 33.85], [-1.29, 10.57, 33.61], [-4.54, 10.22, 32.18], [-1.18, 10.47, 31.61], [-4.11, 12.5, 31.0], [-5.56, 5.78, 30.35], [-8.72, 7.71, 29.64], [-2.59, 11.55, 29.11], [-5.95, 11.03, 27.9], [-5.13, 13.09, 27.08], [-5.07, 5.5, 27.05], [-2.13, 10.95, 27.08], [1.59, 8.55, 43.84], [-2.66, 3.86, 43.48], [-0.14, 9.79, 43.54], [-4.43, 5.13, 43.34], [2.19, 8.13, 41.93], [-1.88, 8.42, 41.33], [-2.37, 3.66, 40.75], [3.66, 7.16, 40.13], [0.71, 9.19, 39.54], [-0.88, 2.66, 38.96], [0.8, 9.1, 37.53], [-3.49, 4.42, 37.28], [3.96, 6.95, 37.37], [2.16, 5.66, 37.03], [-2.65, 3.83, 34.11], [0.49, 9.32, 33.77], [-4.39, 5.07, 33.85], [3.64, 7.18, 33.61], [0.39, 6.83, 32.18], [3.73, 7.09, 31.61], [0.86, 9.12, 31.02], [-0.56, 2.42, 30.42], [-3.79, 4.31, 29.67], [2.46, 8.29, 29.09], [-0.97, 7.59, 27.82], [-0.28, 9.52, 26.74], [-0.15, 2.18, 26.73], [2.85, 7.67, 27.14], [-5.81, 8.55, 43.84], [-5.13, 10.65, 43.48], [-7.54, 9.79, 43.54], [2.97, 5.13, 43.34], [-5.21, 8.13, 41.93], [0.59, 1.64, 41.33], [-4.83, 10.44, 40.75], [-3.74, 7.16, 40.13], [-6.69, 9.19, 39.54], [-3.35, 9.45, 38.96], [-6.6, 9.1, 37.53], [-5.96, 11.21, 37.28], [-3.44, 6.95, 37.37], [-5.24, 5.66, 37.03], [-5.11, 10.62, 34.11], [-6.91, 9.32, 33.77], [3.01, 5.07, 33.85], [-3.76, 7.18, 33.61], [-7.01, 6.83, 32.18], [-3.67, 7.09, 31.59], [-6.66, 9.11, 30.98], [-2.97, 9.24, 30.43], [-5.89, 11.26, 29.9], [-5.29, 8.09, 29.19], [-8.25, 7.73, 27.67], [2.01, 3.07, 28.23], [-2.63, 8.95, 27.97], [-4.36, 7.74, 27.41], [-0.88, 5.16, 43.84], [-0.2, 7.25, 43.48], [-2.6, 6.4, 43.54], [-1.97, 8.53, 43.34], [-0.28, 4.73, 41.93], [-4.35, 5.03, 41.33], [0.1, 7.05, 40.75], [1.2, 3.76, 40.13], [-1.76, 5.8, 39.54], [1.58, 6.06, 38.96], [-1.66, 5.7, 37.53], [-1.03, 7.81, 37.28], [1.49, 3.56, 37.37], [-0.31, 2.26, 37.03], [-0.18, 7.23, 34.11], [-1.98, 5.93, 33.77], [-1.93, 8.46, 33.85], [1.18, 3.79, 33.61], [-2.07, 3.43, 32.18], [1.28, 3.71, 31.59], [-1.76, 5.71, 30.91], [1.92, 5.85, 30.44], [-0.82, 7.85, 29.8], [-0.44, 4.62, 29.12], [-3.28, 4.33, 27.69], [-2.85, 6.44, 28.21], [2.26, 5.62, 27.97], [0.57, 4.33, 27.34]], "largest_force_eV_per_A": 0.079}, "run_times": ["structure search with the learned potential PET-MAD and D3 (280 atoms): 570 s on 16 vCPUs (AMD EPYC).", "r²SCAN+rVV10 potentials and edges of a bulk crystal in our DFT code, 2 runs (8 to 14 atoms): 4 to 9 s each on 16 vCPUs (AMD EPYC).", "HSE06 band edges of a bulk crystal in our DFT code, 2 runs (8 to 14 atoms): 5 to 13 s each on 16 vCPUs (AMD EPYC).", "r²SCAN+rVV10 relaxation of a slab in our DFT code, 3 runs (112 to 280 atoms): 60 to 594 s each on 16 vCPUs (AMD EPYC).", "r²SCAN+rVV10 single point of a slab in our DFT code, 3 runs (112 to 280 atoms): 92 to 528 s each on 16 vCPUs (Intel Xeon)."]}